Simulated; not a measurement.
{"reaction": "Hf(N(CH3)2)3Cp + Al(CH3)3 → Hf(N(CH3)2)2(CH3)Cp + Al(N(CH3)2)(CH3)2", "what": "Exchange of ligands in the gas: N(CH3)2 on Hf changes places with CH3 on the Al of Al(CH3)3.", "abbreviations": {"Cp": "cyclopentadienyl, C5H5"}, "about": "One reaction of two uncharged molecules in the gas. The first is a precursor for atomic layer or chemical vapour deposition, a fragment of one or the product of its earlier exchanges, and the other a co-reactant, etchant, by-product or radical that it may meet. Such reactions run where doses overlap, and are only analogues of those on a surface. The reaction was listed by rule, so the same pair may react faster in another way, and its molecules may never have been made. Each is taken as a monomer, though some, such as BH3 and many of Al's, dimerise. Formulas show which atoms are joined, and no multiple bonds.", "method": {"program": "PySCF 2.15.1, in Gaussian basis sets with density fitting. Elements beyond Kr have scalar-relativistic core potentials, and lighter ones no relativity.", "search": "The learned potential OrbMol-v2 searched each molecule's shapes, conformers and spins. It sought the path from random guesses with the bonds half made, and by drawing the free molecules together, and followed each saddle down on both sides. Isomers of one complex are taken to interconvert freely.", "structures": "The lowest few forms of each molecule and the lowest path's saddles were relaxed in ωB97X-D3(BJ), in def2-TZVP with def2-SVP on C and H. So were that path's intermediates, and the reactants' complex and the deepest one where the potential binds them by over 34 kJ/mol, in one whole spin. That functional also gave the harmonic vibrations (by finite differences), the dipoles, the Mayer bond orders and the Hirshfeld charges, whose free atoms are spherical, spin-restricted Hartree–Fock ones.", "energies": "Single points on those structures in def2-TZVPD, with no counterpoise correction. ωB97M-V is the main method, and each molecule has the spin that is lowest in it. Open shells are unrestricted, and so is a singlet saddle, pair's complex or molecule with a partly filled d shell, where ωB97X-D3(BJ) finds that lower. Those states were tested for stability only in that functional, from which the others start. The d⁰ molecules of Cr, Ru and Os were tested too, unless a doubt says otherwise, but are taken as open shells only where all four functionals prefer that by 8 kJ/mol or more, since exact exchange favours it. Other singlet molecules are restricted and untested. r²SCAN has no exact exchange, and usually puts barriers too low. Spin–orbit coupling is left out, but for the levels of free O, OH and halogen atoms, which are from separate first-order PBE0 runs in our DFT code.", "thermal_terms": "Ideal gases at 1 bar, of rigid rotors with unscaled harmonic vibrations, each in one conformer. The entropy of modes under about 100 cm⁻¹ is damped by Grimme's formula. All the methods share these terms.", "rates": "Transition-state theory from the free reactants over each saddle, with Eckart's tunnelling. That is in series with their meeting, as hard spheres 5 Å across, and with the products' parting, by detailed balance with such a meeting (or for a single product, with its falling apart at kT/h). They're forward rates, in the limit of high pressure, with any complex in a steady state. An error of 10 kJ/mol changes one eightfold at 300 °C. The shared entropies' error can be tenfold too, and isn't in the spread."}, "known_errors": ["Against measurements on small molecules, ωB97M-V missed three of our five marks. Its reaction enthalpies are off by 7 kJ/mol on average (8%) in 27 cases with no transition metal, which passed, and by 20 (24%) in 14 with one, which missed. Its 16 rates of abstraction are off threefold on average, which passed. Its 12 other rates are off twentyfold, and their changes between like cases by 106%, which missed. The worst are its only two of transition metals: Ti(NMe2)4 with NH3 is ten million times too slow, for no known reason, and Fe(CO)4 with H2, which changes spin, 20,000 times too fast. Its 20 activation energies are off by 7 kJ/mol (42%), which missed. In that order CCSD(T), which lacks that Ti case, is off by 6%, 16%, elevenfold, eightfold and 21%. Four more cases have no calculated rate. Nearly all the rates are of silanes and germanes, and none is of Mo, W, Ru, Rh or Ir, nor of an exchange between centres, a silylation, an addition to an oxo or a transfer of O.", "In 47 random cases with a rate, most of them small, a separate search from other random starts gave one over ten times higher in 1 (2%), by 300,000 times, and over ten times lower in 2.", "DFT refines only the potential's lowest saddle for a stage, unless that fails. "], "molecules": {"Hf(N(CH3)2)3Cp": {"spin": "singlet", "reacting_bonds": ["Hf–N 2.05 Å, order 1.04"], "charges_e": ["Hf +0.63"], "dipole_D": 0.23, "symmetry_number": 1}, "Al(CH3)3": {"spin": "singlet", "reacting_bonds": ["Al–C 1.96 Å, order 1.05"], "dipole_D": 0.01, "symmetry_number": 6}, "Hf(N(CH3)2)2(CH3)Cp": {"spin": "singlet", "reacting_bonds": ["Hf–C 2.26 Å, order 1.06"], "charges_e": ["Hf +0.61"], "dipole_D": 1.21, "symmetry_number": 1}, "Al(N(CH3)2)(CH3)2": {"spin": "singlet", "reacting_bonds": ["Al–N 1.78 Å, order 1.14"], "charges_e": ["Al +0.57"], "dipole_D": 0.17, "symmetry_number": 2}}, "reaction_enthalpy_at_298_K_kJ_mol": {"ωB97M-V": -0.8, "PW6B95-D3(BJ)": 0.5, "PBE0-D3(BJ)": 1.5, "r²SCAN-D4": 0.1, "range": "2.3 kJ/mol, of values near zero", "signs": "too near zero to tell"}, "of_which_zero_point_kJ_mol": 3.3, "reaction_entropy_at_298_K_J_mol_K": -2.3, "ωB97M-V_reaction_free_energy_at_1_bar_kJ_mol": {"100 °C": -0.6, "200 °C": -1.4, "300 °C": -2.3, "400 °C": -3.4}, "paths": [{"whole_spin": "singlet", "tries": 224, "path": "The lowest found. A lower one may exist.", "stages": [{"saddle_between": "an intermediate with both the old and the new bonds and the products' complex, by descents in DFT", "imaginary_mode_cm-1": "54i", "enthalpy_over_the_free_reactants_at_298_K_kJ_mol": {"ωB97M-V": -24.6, "PW6B95-D3(BJ)": -28.2, "PBE0-D3(BJ)": -17.5, "r²SCAN-D4": -15.8, "range": "12.4 kJ/mol, 58% of their mean size", "signs": "agree"}, "of_which_zero_point_kJ_mol": 9.5, "entropy_at_298_K_J_mol_K": -212.7, "parting": ["Hf–N 3.82 Å, order 0.03", "Al–C 2.66 Å, order 0.21"], "forming": ["Hf–C 2.29 Å, order 0.92", "Al–N 1.80 Å, order 1.03"], "charge_on_the_first_reactants_atoms_e": 0.08, "structure_Å": "Hf 0.00 0.00 0.00; C 1.43 1.80 -4.03; H 2.34 1.83 -3.40; H 1.43 0.84 -4.56; H 1.56 2.60 -4.80; N 0.22 1.98 -3.26; C 0.20 3.25 -2.58; H 1.03 3.35 -1.86; H 0.29 4.10 -3.29; H -0.74 3.38 -2.02; C -1.95 2.00 0.39; H -2.39 1.04 0.06; H -2.30 2.76 -0.33; H -2.39 2.23 1.38; N -0.50 1.92 0.44; C 0.11 3.14 0.91; H -0.18 3.36 1.95; H 1.21 3.07 0.87; H -0.19 4.01 0.29; C -1.43 -0.44 2.76; H -2.47 -0.77 2.96; H -0.83 -0.74 3.64; H -1.43 0.66 2.72; N -0.91 -1.01 1.54; C -0.83 -2.45 1.61; H -1.83 -2.91 1.73; H -0.21 -2.79 2.46; H -0.40 -2.88 0.69; C 2.32 0.79 -0.63; H 2.42 1.80 -1.04; C 2.35 0.43 0.74; H 2.50 1.11 1.58; C 2.15 -0.97 0.83; H 2.11 -1.56 1.75; C 1.97 -1.47 -0.48; H 1.78 -2.51 -0.76; C 2.08 -0.38 -1.39; H 1.97 -0.44 -2.47; Al -1.24 0.95 -3.53; C -1.13 -1.00 -1.73; H -2.20 -0.81 -1.87; H -0.66 -1.18 -2.71; H -1.10 -2.01 -1.28; C -1.14 -0.30 -5.04; H -1.19 0.26 -5.99; H -1.98 -1.01 -5.03; H -0.21 -0.90 -5.07; C -2.98 1.68 -3.00; H -2.93 2.69 -2.57; H -3.60 1.75 -3.91; H -3.55 1.05 -2.29"}], "lowest_complexes_found": [{"what": "the products' complex", "enthalpy_over_the_free_reactants_at_298_K_kJ_mol": {"ωB97M-V": -139.1, "PW6B95-D3(BJ)": -136.8, "PBE0-D3(BJ)": -123.7, "r²SCAN-D4": -121.7, "range": "17.4 kJ/mol, 13% of their mean size", "signs": "agree"}, "entropy_at_298_K_J_mol_K": -257.3, "parting": ["Hf–N 2.44 Å, order 0.42", "Al–C 4.61 Å, order 0.00"], "forming": ["Hf–C 2.29 Å, order 1.12", "Al–N 1.92 Å, order 0.64"], "other_bonds_between_the_two": ["N–Al 1.93 Å, order 0.60"], "charge_on_the_first_reactants_atoms_e": 0.31}, {"what": "the reactants' complex", "enthalpy_over_the_free_reactants_at_298_K_kJ_mol": {"ωB97M-V": -101.4, "PW6B95-D3(BJ)": -102.7, "PBE0-D3(BJ)": -94.2, "r²SCAN-D4": -92.5, "range": "10.2 kJ/mol, 10% of their mean size", "signs": "agree"}, "entropy_at_298_K_J_mol_K": -228.2, "parting": ["Hf–N 2.22 Å, order 0.58", "Al–C 1.99 Å, order 1.01"], "forming": ["Hf–C 3.58 Å, order 0.11", "Al–N 2.03 Å, order 0.48"], "charge_on_the_first_reactants_atoms_e": 0.35}]}], "rates": {"°C": [100, 200, 300, 400], "log10_rate_constant_cm3_per_molecule_and_s": {"ωB97M-V": [-14.0, -14.5, -14.7, -14.9], "PW6B95-D3(BJ)": [-13.5, -14.1, -14.4, -14.6], "PBE0-D3(BJ)": [-15.0, -15.3, -15.4, -15.4], "r²SCAN-D4": [-15.3, -15.5, -15.5, -15.5], "range": [1.8, 1.4, 1.1, 0.9]}, "ωB97M-V_log10_chance_per_collision": [-4.5, -5.0, -5.3, -5.4], "ωB97M-V_limited_at_300_°C_by": "a saddle", "ωB97M-V_tunnelling_factor_at_the_highest_saddle": [1.0, 1.0, 1.0, 1.0]}, "doubts": ["Some of these results are doubtful; see the notes after them."], "notes_on_the_results": {"doubts": ["In DFT the singlet path stops at an intermediate, and the rest of the way wasn't followed, so a higher saddle may have been missed.", "Its highest saddle lies below the free reactants in electronic energy, where transition-state theory overstates the rate. No barrier was sought on the way into the complex before it."]}, "run_times": ["search over shapes, conformers and spins, with the learned potential OrbMol-v2, 2 runs (33 to 38 atoms): 230 to 237 s each on 16 vCPUs (AMD EPYC).", "ωB97X-D3(BJ) relaxations and vibrations, and single points in four functionals, in PySCF, 2 runs (33 to 38 atoms): 4,394 to 7,710 s each on 16 vCPUs (AMD EPYC).", "search over shapes, conformers and spins, with the learned potential OrbMol-v2, 2 runs (13 to 18 atoms): 26 to 38 s each on 4 vCPUs (AMD EPYC).", "ωB97X-D3(BJ) relaxations and vibrations, and single points in four functionals, in PySCF (13 atoms): 320 s on 4 vCPUs (AMD EPYC).", "ωB97X-D3(BJ) relaxations and vibrations, and single points in four functionals, in PySCF (18 atoms): 494 s on 8 vCPUs (Intel Xeon).", "search for a reaction's path, with the learned potential OrbMol-v2 (51 atoms): 5,600 s on 16 vCPUs (AMD EPYC).", "ωB97X-D3(BJ) saddle search and vibrations, and single points in four functionals, in PySCF (51 atoms): 37,154 s on 32 vCPUs (AMD EPYC).", "ωB97X-D3(BJ) relaxation of a complex, its vibrations, and single points in four functionals, in PySCF, 2 runs (51 atoms): 17,013 to 22,795 s each on 32 vCPUs (AMD EPYC).", "search for a reaction's path, with the learned potential OrbMol-v2 (51 atoms): 3,785 s on 32 vCPUs (AMD EPYC)."]}